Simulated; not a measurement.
{"series": "Ordered monolayers: R–NH₂ → RNH₂*; bare Ru(0001); 5.29 molecules per nm²", "what_changes": "the tail", "about": "These values are gathered from the members' own records, and the series may have further members that aren't given here. A pair of members is compared in the methods that have both. The methods disagree on it if two put it in opposite orders, each by more than any stated margin, and it's otherwise too close to tell if one is within that margin. Signs are counted likewise. A percentage is null where the mean size is within the margin. Agreement between methods doesn't show that they're right.", "quantities": [{"quantity": "the energy of the equation, per molecule, in eV", "methods_and_checks": ["Plane-wave PAW DFT in VASP 6.6.1, at 0 K with no vibrations. rev-vdW-DF2 relaxed the structures, and r²SCAN+rVV10, optB88-vdW and BEEF-vdW are single points on those. These calculations missed our marks against measured monolayers, as their changes of work function are off by 69 to 87%, mostly too negative, and their energies are unchecked. A second, harder search of 55 random layers found a packing over 0.1 eV lower for 3 of them, by up to 0.3 eV (16%). It moved their changes of work function, which depend strongly on the packing, by about 0.14 eV (12%) on average, and by up to 1.6 eV."], "members": [{"member": "R = butyl", "rev-vdW-DF2": -1.28, "r²SCAN+rVV10": -1.35, "optB88-vdW": -1.39, "BEEF-vdW": -0.85}, {"member": "R = dodecyl", "rev-vdW-DF2": -1.92, "r²SCAN+rVV10": -1.98, "optB88-vdW": -2.29, "BEEF-vdW": -1.48}, {"member": "R = octadecyl", "rev-vdW-DF2": -2.39, "r²SCAN+rVV10": -2.44, "optB88-vdW": -2.97, "BEEF-vdW": -1.97}], "agreement": {"margin": 0.1, "all methods": {"on_each_member's_sign": {"agree": 3, "disagree": 0}, "on_each_pair's_order": {"agree": 3, "disagree": 0}}, "r²SCAN+rVV10 against rev-vdW-DF2": {"on_each_member's_sign": {"agree": 3, "disagree": 0}, "on_each_pair's_order": {"agree": 3, "disagree": 0}, "mean_difference": -0.06, "mean_absolute_difference_as_percent_of_the_mean_size": 3.2, "mean_absolute_difference_in_changes_between_members_as_percent_of_their_mean_size": 1.8}, "optB88-vdW against rev-vdW-DF2": {"on_each_member's_sign": {"agree": 3, "disagree": 0}, "on_each_pair's_order": {"agree": 3, "disagree": 0}, "mean_difference": -0.353, "mean_absolute_difference_as_percent_of_the_mean_size": 19.0, "mean_absolute_difference_in_changes_between_members_as_percent_of_their_mean_size": 42.3}, "BEEF-vdW against rev-vdW-DF2": {"on_each_member's_sign": {"agree": 3, "disagree": 0}, "on_each_pair's_order": {"agree": 3, "disagree": 0}, "mean_difference": 0.43, "mean_absolute_difference_as_percent_of_the_mean_size": 23.1, "mean_absolute_difference_in_changes_between_members_as_percent_of_their_mean_size": 1.8}}}, {"quantity": "the change of work function, in eV", "methods_and_checks": ["Plane-wave PAW DFT in VASP 6.6.1, at 0 K with no vibrations. rev-vdW-DF2 relaxed the structures, and r²SCAN+rVV10, optB88-vdW and BEEF-vdW are single points on those. These calculations missed our marks against measured monolayers, as their changes of work function are off by 69 to 87%, mostly too negative, and their energies are unchecked. A second, harder search of 55 random layers found a packing over 0.1 eV lower for 3 of them, by up to 0.3 eV (16%). It moved their changes of work function, which depend strongly on the packing, by about 0.14 eV (12%) on average, and by up to 1.6 eV."], "members": [{"member": "R = butyl", "rev-vdW-DF2": -3.18, "r²SCAN+rVV10": -3.25, "optB88-vdW": -3.16, "BEEF-vdW": -3.09}, {"member": "R = dodecyl", "rev-vdW-DF2": -3.2, "r²SCAN+rVV10": -3.26, "optB88-vdW": -3.18, "BEEF-vdW": -3.12}, {"member": "R = octadecyl", "rev-vdW-DF2": -3.21, "r²SCAN+rVV10": -3.27, "optB88-vdW": -3.17, "BEEF-vdW": -3.12}], "agreement": {"margin": 0.3, "all methods": {"on_each_member's_sign": {"agree": 3, "disagree": 0}, "on_each_pair's_order": {"agree": 0, "disagree": 0, "too_close_to_tell": 3}}, "r²SCAN+rVV10 against rev-vdW-DF2": {"on_each_member's_sign": {"agree": 3, "disagree": 0}, "on_each_pair's_order": {"agree": 0, "disagree": 0, "too_close_to_tell": 3}, "mean_difference": -0.0633, "mean_absolute_difference_as_percent_of_the_mean_size": 2.0, "mean_absolute_difference_in_changes_between_members_as_percent_of_their_mean_size": null}, "optB88-vdW against rev-vdW-DF2": {"on_each_member's_sign": {"agree": 3, "disagree": 0}, "on_each_pair's_order": {"agree": 0, "disagree": 0, "too_close_to_tell": 3}, "mean_difference": 0.0267, "mean_absolute_difference_as_percent_of_the_mean_size": 0.8, "mean_absolute_difference_in_changes_between_members_as_percent_of_their_mean_size": null}, "BEEF-vdW against rev-vdW-DF2": {"on_each_member's_sign": {"agree": 3, "disagree": 0}, "on_each_pair's_order": {"agree": 0, "disagree": 0, "too_close_to_tell": 3}, "mean_difference": 0.0867, "mean_absolute_difference_as_percent_of_the_mean_size": 2.7, "mean_absolute_difference_in_changes_between_members_as_percent_of_their_mean_size": null}}}]}